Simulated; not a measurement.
{"property": "local vibrational modes of a defect", "host": "4H-SiC", "formula": "SiC", "defect": "F on a site of C paired with P on a site of C", "symbol": "F_C–P_C", "charge": "+1", "space_group_of_the_host": "P6_3mc", "series": ["Local modes of F on a site of C paired with another defect, in 4H-SiC", "Local modes of F_C–P_C in 4H-SiC, by charge", "Local modes of F_C–P_C(+1) across hosts"], "method": "Every value is calculated by DFT, and not measured, in the plane-wave PAW program VASP 6.6.1, and is in the meta-GGA r²SCAN unless it's under another method's name. The cell has 96 sites, on the lattice of r²SCAN in our DFT code, with one mean-value k-point, a cutoff of 500 eV and the PAW files C_GW_new, F_GW_new, P_GW and Si. Its charge has a uniform background, and its forces no correction for that. Each run began with a rough one in PBEsol, from neutral atoms, whose mismatch in charge can set off a BRMIX warning there. The form and spin that it starts from were the lowest at this charge in HSE06, in a search of many sites, shapes and spins in our DFT code, on an earlier build, in which this charge is stable for some Fermi levels. That leaves out states whose carrier spreads into the host's bands. Such a search misses a lower form in about 4% of cases. r²SCAN relaxed that start, and moved the light atom (F#1) by ±0.02 Å along three axes. The other force constants began as the perfect supercell's in r²SCAN, with guessed springs for new bonds. Those that a local mode needs were then calculated, by further moves along it, until at least 95% of it lay along calculated moves. That analysis is by our own code. To compare methods, the screened hybrid HSE06 and the GGAs PBEsol and RPBE were each set to relax the defect in that cell, and to move one light atom there along its stiffest axis. All keep that one lattice. Each method's own would change its values. There is no dispersion term, spin–orbit coupling, temperature or zero-point expansion of the lattice.", "lab_check": "For modes of heavier atoms, r²SCAN passed a check against 45 measured lines in semiconductors, with none in an oxide. It found no mode for one. Its harmonic values of the rest were 2.0% off on average and 9% at worst, and its changes between defects in one host were 8% off, with the right sign in 269 of the 270 that were over 3%. HSE06 was about 2% off, and PBEsol and RPBE 3 to 4% too low. Over both H and heavier atoms, 45 isotope shifts were 4.6% off. Most of the measured lines were read in abstracts, reviews and tables, and no mode in a gap of the host's bands was among them.", "known_error": "In 95 defects in oxides, nitrides and other crystals with wide gaps, a cell of about twice this size changed local modes by 0.5% on average and 2.6% at most, but for one that relaxed otherwise. A 2×2×2 k-mesh changed those of about 120 defects by 0.2% on average and 3% at most. Harder PAW files at 950 eV changed 115 defects' modes by 0.5% on average and 7% at most. Moving every atom changed three defects' by at most 0.2%. A mode near a band's edge can count as local in one cell and not in another, and one can be missed if it's weakly localised, above all in a gap, or if it lies mostly on a displaced neighbour. Under 1,000 cm⁻¹ HSE06's values, which come from its forces, are now and then rough. ", "definitions": "A local mode here lies outside the perfect crystal's phonon bands (over 1% above their top, or in a gap and 2.5% clear of them), and has at least 30% of its kinetic energy on the light atoms and their neighbours. The defect's other atoms may have modes of their own, which are given apart, and only where they were calculated and lie over 2% above the bands. The point group is that of the atoms within about 3 Å of the defect, to 0.05 Å. Modes that it makes degenerate are given as one, at their mean, since the cell's shape and its k-points can split them, and can lower the point group too. Wavenumbers are harmonic unless they're called anharmonic, and are for each element's commonest isotope. Whether a mode shows in infrared absorption or Raman scattering isn't calculated. A light atom's force constants and own wavenumbers are with every other atom held, along its three principal axes, and aren't lines of a spectrum. Its quartiles are those of the wavenumbers among which its kinetic energy along that axis is shared once all atoms move. Inside the host's bands these are rough, since they rest mostly on the perfect crystal's force constants, and are no sharp lines. A small v is a vacancy.", "notes": ["PBEsol has no values, as by our test it relaxed to another structure, or put the unpaired electrons elsewhere."], "structure_in_r²SCAN": {"shape": "One F lies 0.83 Å from a 4-fold site of C, with 1 Si at 1.63 Å. One P lies on a 4-fold site of C, with 4 Si at 2.16 to 2.23 Å. Those two atoms are 3.01 Å apart. Of the host's other atoms, these have drawn together: Si–Si from 3.08 to 2.50 Å.", "point_group": "C1", "atoms_Å": {"F#1": "0.000 0.000 0.000", "Si#2": "0.296 -0.175 -1.594", "P#3": "-1.060 -2.720 0.737", "Si#4": "-1.371 0.756 1.490"}, "largest_force_left_eV/Å": 0.006}, "electrons_in_r²SCAN": {"net_spin_μB": 1, "moments_in_the_atoms'_spheres_μB": {"Si#4": 0.19}, "least_gap_within_one_spin_at_the_k_point_eV": 1.01, "energies_of_other_net_spins_above_it_unrelaxed_eV": {"3 μB": 3.05}}, "top_of_the_host's_phonon_bands_in_r²SCAN": "956 cm⁻¹, from the force constants of a perfect cell of 160 sites. Those lack the long-range field of the longest longitudinal optical waves, which may lie higher, or in a gap. Without that field a gap among the optical bands can also close, and a mode in it then isn't listed.", "local_modes": "In r²SCAN none was found about F#1, whose motion is shared among the host's own modes, or only weakly localised.", "light_atoms_in_r²SCAN": [{"atom": "F#1", "neighbours_Å": {"Si#2": 1.631}, "principal_axes": [{"axis": "-0.05 0.02 1.00", "force_constant_eV/Å²": 25.7, "own_wavenumber_cm⁻¹": 606, "quartiles_cm⁻¹": [320, 730, 730]}, {"axis": "-0.01 1.00 -0.02", "force_constant_eV/Å²": 3.79, "own_wavenumber_cm⁻¹": 233, "quartiles_cm⁻¹": [170, 170, 220]}, {"axis": "1.00 0.01 0.05", "force_constant_eV/Å²": 3.11, "own_wavenumber_cm⁻¹": 211, "quartiles_cm⁻¹": [140, 140, 200]}]}], "own_wavenumber_of_F#1_along_its_stiffest_axis": {"by_method_cm⁻¹": {"r²SCAN": 606, "HSE06": 602, "RPBE": 465, "r²SCAN with harder PAW files at 950 eV": 601}, "methods'_range_as_%_of_their_mean": 25.3}, "bonds_by_method_Å": {"F#1–Si#2": {"r²SCAN": 1.631, "HSE06": 1.63, "RPBE": 1.695, "r²SCAN with harder PAW files at 950 eV": 1.635}}, "host_crystal": {"primitive_cell_Å": ["3.0779 0.0000 0.0000", "-1.5390 2.6655 0.0000", "0.0000 0.0000 10.0772"], "supercell_matrices": {"96 sites": [[4, 2, 0], [-2, 2, 0], [1, 2, 1]]}}, "run_times": ["r²SCAN relaxation, force constants and local modes, in VASP, in the small cell (96 atoms): 2,810 s on 16 vCPUs (Intel Xeon).", "HSE06 relaxation and displacements, in VASP, in the small cell (96 atoms): 1,410 s on 32 vCPUs (Intel Xeon).", "PBEsol relaxation and displacements, in VASP, in the small cell (96 atoms): 671 s on 16 vCPUs (AMD EPYC).", "RPBE relaxation and displacements, in VASP, in the small cell (96 atoms): 945 s on 16 vCPUs (AMD EPYC).", "r²SCAN relaxation and displacements, in VASP, in the small cell, with harder PAW files at 950 eV (96 atoms): 13,159 s on 16 vCPUs (AMD EPYC).", "r²SCAN single point at another spin, in VASP, in the small cell (96 atoms): 127 s on 16 vCPUs (AMD EPYC)."]}